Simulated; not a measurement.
{"formula": "CmSeCl", "space_group": "Pnma", "property": "effective masses", "method": {"name": "r²SCAN without spin–orbit coupling or phonons, as the bare bands' conductivity masses, averaged over each edge's carriers at 300 K", "program": "The DFT code and BoltzTraP2 26.3.1", "known_error": "We have no test on magnets or on f bands, whose masses depend strongly on the functional."}, "notes": ["A carrier's mass is the harmonic mean over directions.", "The distance to the next band is the least at one k-point, among the states within 0.1 eV of the edge.", "The moments are held in their order, which a real crystal may have lost at 300 K. Another order, even of nearly the same energy, can halve or double a heavy mass.", "In reality an actinide's 5f bands are much changed by spin–orbit coupling and by correlation, which are left out, so the figures for any edge that is made of them are only a rough guide.", "The remaining notes are on the crystal's structure and ground state.", "Nearly all the compounds of Cm from which the hull is built are copies of like elements' compounds, so a missing competing phase is likelier than usual.", "The gap in r²SCAN is typically 20 to 30% too narrow, by our tests.", "With spin–orbit coupling a gap in r²SCAN is usually too narrow, so it needn't be nearer the real one than the gap without.", "r²SCAN can choose the wrong magnetic order, or give one to a crystal that really has none."], "caution": "The crystal's structure or ground state is in some doubt; see the notes after the results.", "values": {"electron_mass_mₑ": 0.81, "electron_masses_by_direction_mₑ": {"along a": 0.73, "along b": 0.76, "along c": 1.0}, "electron_density_of_states_mass_mₑ": 0.77, "effective_density_of_conduction_states_at_300_K_per_cm3": 1.7e+19, "distance_to_the_next_conduction_band_of_its_spin_eV": 0.31, "hole_mass_mₑ": 1.0, "hole_masses_by_direction_mₑ": {"along c": 0.47, "along b": 2.2, "along a": 3.2}, "hole_density_of_states_mass_mₑ": 1.4, "effective_density_of_valence_states_at_300_K_per_cm3": 4.1e+19, "distance_to_the_next_valence_band_of_its_spin_eV": 0.17}, "structure": {"cell": {"a": 7.493, "b": 4.221, "c": 8.955}, "sites": [["Cm", "4c", 0.2414, 0.25, 0.1337], ["Se", "4c", 0.0398, 0.25, 0.8311], ["Cl", "4c", 0.1367, 0.25, 0.4406]], "relaxed_in": "r²SCAN", "starting_structure": "a guess, made by putting other elements into another crystal's structure, with its cell estimated from like compounds, by learned potentials and a fit to DFT's volumes"}, "ground_state": {"method": "r²SCAN", "program": "dft", "energy_above_hull_meV_per_atom": 29, "magnetic_order": "antiferromagnetic"}, "notes_on_the_results": {"notes": ["The magnetic cell is twice as large as the crystal's primitive cell. That folds the bands, so the next band can be the same one, brought from another wavevector.", "The remaining notes are on the crystal's structure and ground state.", "Another structure of this formula, one built by analogy with a form of NdSeCl, in space group Pnma too but with its atoms arranged differently, lies 28 meV per atom below the crystal.", "The ground state's band edges weren't searched for again with spin–orbit coupling, so its gap with that may be too wide."]}, "run_times": {"this_property": ["r²SCAN single point with band energies, 8 runs (24 atoms, 72 k-points, spin-polarised): from 79 s (bands at 36 k-points) to 7.5 min (bands at 193 k-points) on 16 vCPUs (Intel Xeon), summing to 35 min.", "BoltzTraP2, band interpolation and Boltzmann transport (24 atoms, 18 bands, 617 irreducible k-points): 22 s on 4 vCPUs (AMD EPYC).", "Together these used 9.3 vCPU-hours."]}}